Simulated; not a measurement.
{"subject": "a clean grain boundary", "material": "RhAl (CsCl type)", "boundary": "Σ5 (210)[001] symmetric tilt boundary", "method": "Plane-wave PAW DFT in our DFT code, at 0 K, without vibrations or spin–orbit coupling. The cell is a periodic bicrystal of 76 atoms, with two equivalent boundaries about 13 Å apart. r²SCAN relaxed its atoms (to 0.01 eV/Å, from a shaken start in place of the program's test for saddles) and its third vector, with the other two held at r²SCAN's bulk lattice. The boundary's energy is the bicrystal's excess over the perfect crystal, on the same k-points in the plane. The work of separation is the energy to part one boundary into two faces in the same repeat, so it has no plastic work and no larger reconstruction. The faces are as the cut leaves them, and may keep part of the boundary. r²SCAN relaxed the faces on a coarser mesh, and their energy is on the bicrystal's. The values in PBEsol and RPBE are single points on r²SCAN's structures, scaled evenly to each method's own bulk volume. The bicrystal's mesh has 90 k-points, a Gaussian smearing of 0.15 eV is extrapolated to none, and the smooth cutoff's middle is 450 eV in r²SCAN, 450 eV in PBEsol and 450 eV in RPBE. The search for lower electronic states was on for these energies.", "search": "Potentials only proposed the structures. 1,797 trials, many with annealing, varied the grains' slide and the boundary's number of atoms, in repeats of up to 3 coincidence cells, at the crystal's own composition. Most ran on the learned potential NEP89, and the learned potential PET-MAD ranked the best. The first two searches, which were independent, ended on the same energy. r²SCAN relaxed 5 candidates, and this is the lowest that ended soundly, or the simplest within 0.003 J/m² plus 0.7% of it. The cut is the weakest that the potential found among 57 flat and wavy ones.", "lab_check": "Our energies of conducting compounds' boundaries have no lab check, as we found no usable measurement.", "our_tests": "These are of samples from all our crystals. Of 62 boundaries searched again, about three times as long and from other seeds, 4 fell by 3 to 5% in energy and no other by over 1%. In 30, grains 1.7 times as thick changed the energy by 1.3% on average (at most 6.5%), and the excess volume by 0.03 Å (10% of its mean). Relaxing 13 again, with no symmetry and the program's own tolerances and test for saddles, left 12 within 0.5%, while one grain of the other transformed. On six, VASP's r²SCAN was within 3% of our DFT code's in the work of separation, and in the energy within 4%, or 0.003 J/m² for a twin of 0.02.", "doubts": ["Its work of separation is an upper bound, as a larger repeat or a further search may find a weaker cut."], "geometry": {"relation": "The upper grain is the lower one turned by 180° about the boundary's normal.", "disorientation_deg": 36.9, "lower_grain's_directions": {"x": "[001]", "y": "[1-20]"}, "r²SCAN_lattice_constants_A": [2.979, 2.979, 2.979], "in_series": ["symmetric tilt about [001], at 53.1° (the tilt angle, which is 0° on (100))", "symmetric tilt about [11-2], at 101.5° (the tilt angle, which is 0° on (1-10))", "the misorientation of the (310) twin, on other planes through [001], at 45.0° (the plane's inclination to (310))"]}, "boundary_energy_J_m2": {"r²SCAN": 1.694, "PBEsol": 1.654, "RPBE": 1.451}, "work_of_separation_J_m2": {"r²SCAN": 3.05, "PBEsol": 3.28, "RPBE": 2.46}, "agreement": "The methods agree on the sign of the boundary's energy, and span 14% of r²SCAN's value. The methods agree on the sign of the work of separation, and span 27% of r²SCAN's value.", "r²SCAN_form": {"about": "A bond joins unlike atoms within 3.22 Å, so any between like atoms go uncounted. An atom is disturbed if its nearest shells, of twelve or more atoms, lie, as a root mean square, over a tenth of the shortest bond from their places in either grain. A hole's radius is the distance from its middle to the nearest nucleus. Counts are for one boundary.", "excess_volume_A3_per_A2": 0.42, "repeat_in_coincidence_cells": 2, "repeat's_area_A2": 39.7, "the_boundary's_plane_is": "no mirror or glide plane", "disturbed_atoms_per_nm2": 42.8, "net_bonds_missing_per_nm2": 10.1, "bonds_cut_in_separation_per_nm2": 35.3, "shortest_distances_A": {"bicrystal": {"Al–Al": 2.72, "Al–Rh": 2.38, "Rh–Rh": 2.64}, "bulk": {"Al–Al": 2.98, "Al–Rh": 2.58, "Rh–Rh": 2.98}}, "roomiest_hole's_radius_A": {"bicrystal": 2.11, "bulk": 1.67}}, "r²SCAN_sites": {"about": "The 12 most disturbed of the boundary's unlike sites, and then the bulk's.", "columns": ["element", "height_over_the_boundary_A", "in_each_repeat", "bonds", "shortest_bond_A", "mean_bond_A", "voronoi_volume_A3", "bader_charge_e"], "rows": [["Al", -0.57, 1, 6, 2.38, 2.81, 15.6, 1.55], ["Rh", -0.84, 1, 8, 2.46, 2.77, 15.2, -1.67], ["Rh", 0.54, 1, 6, 2.46, 2.5, 13.8, -2.12], ["Rh", 0.47, 1, 7, 2.47, 2.54, 13.7, -2.4], ["Al", 0.7, 2, 9, 2.54, 2.81, 15.7, 1.85], ["Rh", 1.79, 1, 6, 2.5, 2.56, 14.3, -1.86], ["Rh", 1.79, 1, 7, 2.38, 2.55, 13.8, -2.33], ["Al", -1.43, 2, 7, 2.46, 2.54, 13.4, 2.06], ["Rh", -1.91, 1, 9, 2.52, 2.71, 14.5, -2.13], ["Al", -2.74, 2, 7, 2.46, 2.55, 13.2, 2.07], ["Al", 2.4, 2, 8, 2.5, 2.57, 13.5, 2.1], ["Rh", -3.36, 1, 9, 2.58, 2.65, 13.5, -2.23], ["Rh", "bulk", null, 8, 2.58, 2.58, 13.2, -2.15], ["Al", "bulk", null, 8, 2.58, 2.58, 13.2, 2.15]]}, "r²SCAN_other_forms": [{"repeat_in_coincidence_cells": 1, "boundary_energy_J_m2": 1.832, "excess_volume_A3_per_A2": 0.56}, {"repeat_in_coincidence_cells": 3, "boundary_energy_J_m2": 1.839, "excess_volume_A3_per_A2": 0.4}], "r²SCAN_structure": {"about": "The relaxed bicrystal, in Cartesian Å. One boundary lies at z = 13.07, and the other at about 0.", "cell": [[5.957, 0.0, 0.0], [2.979, 6.66, 0.0], [0.0, 0.0, 26.15]], "atoms": ["Rh 1.49 3.08 0.47", "Rh 4.47 3.20 0.54", "Al 6.01 5.22 0.70", "Al 2.93 5.22 0.70", "Rh 4.47 0.47 1.79", "Rh 1.49 0.42 1.79", "Al 2.97 2.45 2.40", "Al 5.96 2.45 2.40", "Rh 7.45 4.48 3.03", "Rh 4.47 4.50 3.06", "Al 2.97 6.46 3.69", "Al 5.97 6.46 3.69", "Rh 1.49 1.82 4.42", "Rh 4.47 1.82 4.42", "Al 2.98 3.83 5.01", "Al 5.95 3.83 5.01", "Rh 7.45 5.83 5.72", "Rh 4.47 5.84 5.72", "Al 5.95 1.18 6.38", "Al 2.98 1.18 6.38", "Rh 1.49 3.18 7.05", "Rh 4.47 3.17 7.06", "Al 5.96 5.17 7.69", "Al 2.97 5.17 7.69", "Rh 1.49 0.55 8.35", "Rh 4.47 0.52 8.38", "Al 5.96 2.51 9.12", "Al 2.98 2.51 9.12", "Rh 4.47 4.53 9.65", "Rh 7.45 4.55 9.72", "Al 3.03 6.55 10.33", "Al 5.90 6.55 10.33", "Rh 1.49 1.89 11.11", "Rh 4.47 1.71 11.16", "Al 5.89 3.84 11.64", "Al 3.05 3.84 11.64", "Rh 4.47 5.93 12.24", "Al 7.45 6.00 12.50", "Rh 7.45 3.58 13.54", "Rh 4.47 3.46 13.62", "Al 2.93 1.44 13.78", "Al 6.01 1.44 13.78", "Rh 4.47 6.19 14.87", "Rh 7.45 6.24 14.87", "Al 5.96 4.21 15.47", "Al 2.97 4.21 15.47", "Rh 1.49 2.18 16.10", "Rh 4.47 2.16 16.14", "Al 5.97 0.20 16.77", "Al 2.97 0.20 16.77", "Rh 7.45 4.84 17.49", "Rh 4.47 4.84 17.50", "Al 5.95 2.83 18.08", "Al 2.98 2.83 18.08", "Rh 1.49 0.83 18.80", "Rh 4.47 0.82 18.80", "Al 2.98 5.48 19.45", "Al 5.95 5.48 19.45", "Rh 7.45 3.48 20.13", "Rh 4.47 3.49 20.14", "Al 2.97 1.49 20.77", "Al 5.96 1.49 20.77", "Rh 7.45 6.11 21.42", "Rh 4.47 6.14 21.46", "Al 2.98 4.16 22.19", "Al 5.96 4.16 22.19", "Rh 4.47 2.13 22.73", "Rh 1.49 2.11 22.79", "Al 5.90 0.11 23.41", "Al 3.03 0.11 23.41", "Rh 7.45 4.77 24.18", "Rh 4.47 4.95 24.24", "Al 3.05 2.82 24.72", "Al 5.89 2.82 24.72", "Rh 4.47 0.73 25.31", "Al 1.49 0.66 25.57"]}, "run_times": ["search for the boundary's low forms, on the learned potential NEP89 (in LAMMPS) and the learned potential PET-MAD, 2 runs: 552 to 725 s each on 16 vCPUs (AMD EPYC).", "r²SCAN relaxation of the bulk, in our DFT code (2 atoms): 17 s on 16 vCPUs (AMD EPYC).", "r²SCAN relaxation of one form of the boundary, with single points of it and of the perfect crystal, in our DFT code, 5 runs (36 to 104 atoms): 60 to 197 s each on 16 vCPUs (AMD EPYC).", "r²SCAN single points of the bicrystal and the perfect crystal, in our DFT code, 2 runs (44 to 76 atoms): 143 to 302 s each on 16 vCPUs (AMD EPYC).", "search for the weakest cut, on the learned potential PET-MAD (76 atoms): 90 s on 16 vCPUs (AMD EPYC).", "r²SCAN relaxation and single point of the cleaved cell, in our DFT code (76 atoms): 522 s on 16 vCPUs (AMD EPYC).", "PBEsol relaxation of the bulk, in our DFT code (2 atoms): 13 s on 16 vCPUs (AMD EPYC).", "PBEsol single points of the bicrystal and the perfect crystal, in our DFT code (76 atoms): 129 s on 16 vCPUs (AMD EPYC).", "PBEsol single point of the cleaved cell, in our DFT code (76 atoms): 215 s on 16 vCPUs (AMD EPYC).", "RPBE relaxation of the bulk, in our DFT code (2 atoms): 14 s on 16 vCPUs (AMD EPYC).", "RPBE single points of the bicrystal and the perfect crystal, in our DFT code (76 atoms): 124 s on 16 vCPUs (AMD EPYC).", "RPBE single point of the cleaved cell, in our DFT code (76 atoms): 297 s on 16 vCPUs (AMD EPYC).", "r²SCAN single points of the bicrystal and the perfect crystal, in our DFT code (104 atoms): 374 s on 32 vCPUs (AMD EPYC)."]}